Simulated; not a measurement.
{"series": "Diffusion of Mg in place of Ni, with one Ni vacancy, along grain boundaries of NiAl (CsCl type)", "what_changes": "the boundary", "about": "These values are gathered from the members' own records, and the series may have further members that aren't given here. A pair of members is compared in the methods that have both. The methods disagree on it if two put it in opposite orders, each by more than any stated margin, and it's otherwise too close to tell if one is within that margin. Signs are counted likewise. A percentage is null where the mean size is within the margin. Agreement between methods doesn't show that they're right.", "quantities": [{"quantity": "migration barrier in the easiest direction, in eV", "methods_and_checks": ["r²SCAN forms and saddles in the DFT code, from a learned potential's search, with the other methods as single points on those structures, scaled to their own lattices. They're at 0 K, with one defect in a small periodic cell. Each migration barrier counts from the lowest state in its own cell, so a boundary that binds the mover can have a higher one than the crystal and still carry more. A migration barrier leaves out the cost of forming the defect. Antisites weren't sought beside a guest, while one of the host's own defects stands for any small group that was found with that atom less or more. Too few measurements could be compared to pass or fail our migration barriers in conducting compounds. The mean error of r²SCAN was 1.56 eV for 3 loosely measured activation energies of guests in films of TiN (205% of their size, with all of ours too high). Such measurements disagree widely, and a film may have open gaps between its grains."], "members": [{"member": "Σ3 (112)[1-10] symmetric tilt boundary", "note": "For Mg in place of Ni, with one Ni vacancy, at the boundary: in this narrow cell it can travel through its periodic image, by a closed row of displaced atoms or by leaving a part of itself behind, which is no lone defect's route. Such forms, and the hops whose proposed paths do so, were set aside. ", "r²SCAN": 2.85, "PBEsol": 2.74, "RPBE": 2.43}, {"member": "Σ3 (111)[1-10] symmetric tilt boundary", "note": "For Mg in place of Ni, with one Ni vacancy, at the boundary: its route along [1-10] passes a form with an atom on another element's site, and such routes weren't sought systematically. At the boundary a lone Ni vacancy's lowest route passes through antisites in r²SCAN. Those weren't sought systematically beside the guest, so the guest's barrier may be too high, and its values don't compare with that vacancy's.", "r²SCAN": 2.59, "PBEsol": 2.58, "RPBE": 2.32}, {"member": "Σ5 (310)[001] symmetric tilt boundary", "note": "At the boundary a lone Ni vacancy's lowest route passes through antisites in r²SCAN. Those weren't sought systematically beside the guest, so the guest's barrier may be too high, and its values don't compare with that vacancy's.", "r²SCAN": 2.23, "PBEsol": 2.16, "RPBE": 1.93}], "agreement": {"margin": 0.05, "all methods": {"on_each_member's_sign": {"agree": 3, "disagree": 0}, "on_each_pair's_order": {"agree": 3, "disagree": 0}}, "PBEsol against r²SCAN": {"on_each_member's_sign": {"agree": 3, "disagree": 0}, "on_each_pair's_order": {"agree": 3, "disagree": 0}, "mean_difference": -0.0633, "mean_absolute_difference_as_percent_of_the_mean_size": 2.5, "mean_absolute_difference_in_changes_between_members_as_percent_of_their_mean_size": 16.1}, "RPBE against r²SCAN": {"on_each_member's_sign": {"agree": 3, "disagree": 0}, "on_each_pair's_order": {"agree": 3, "disagree": 0}, "mean_difference": -0.33, "mean_absolute_difference_as_percent_of_the_mean_size": 12.9, "mean_absolute_difference_in_changes_between_members_as_percent_of_their_mean_size": 24.2}}}, {"quantity": "segregation energy of the lowest state, in eV (negative where it's bound)", "methods_and_checks": ["r²SCAN forms and saddles in the DFT code, from a learned potential's search, with the other methods as single points on those structures, scaled to their own lattices. They're at 0 K, with one defect in a small periodic cell. Each migration barrier counts from the lowest state in its own cell, so a boundary that binds the mover can have a higher one than the crystal and still carry more. A migration barrier leaves out the cost of forming the defect. Antisites weren't sought beside a guest, while one of the host's own defects stands for any small group that was found with that atom less or more. Too few measurements could be compared to pass or fail our migration barriers in conducting compounds. The mean error of r²SCAN was 1.56 eV for 3 loosely measured activation energies of guests in films of TiN (205% of their size, with all of ours too high). Such measurements disagree widely, and a film may have open gaps between its grains. "], "members": [{"member": "Σ3 (112)[1-10] symmetric tilt boundary", "note": "For Mg in place of Ni, with one Ni vacancy, at the boundary: in this narrow cell it can travel through its periodic image, by a closed row of displaced atoms or by leaving a part of itself behind, which is no lone defect's route. Such forms, and the hops whose proposed paths do so, were set aside. ", "r²SCAN": -0.6, "PBEsol": -0.63, "RPBE": -0.58}, {"member": "Σ3 (111)[1-10] symmetric tilt boundary", "note": "For Mg in place of Ni, with one Ni vacancy, at the boundary: its route along [1-10] passes a form with an atom on another element's site, and such routes weren't sought systematically. At the boundary a lone Ni vacancy's lowest route passes through antisites in r²SCAN. Those weren't sought systematically beside the guest, so the guest's barrier may be too high, and its values don't compare with that vacancy's.", "r²SCAN": -0.75, "PBEsol": -0.83, "RPBE": -0.76}, {"member": "Σ5 (310)[001] symmetric tilt boundary", "note": "At the boundary a lone Ni vacancy's lowest route passes through antisites in r²SCAN. Those weren't sought systematically beside the guest, so the guest's barrier may be too high, and its values don't compare with that vacancy's.", "r²SCAN": -2.12, "PBEsol": -2.14, "RPBE": -1.94}], "agreement": {"margin": 0.05, "all methods": {"on_each_member's_sign": {"agree": 3, "disagree": 0}, "on_each_pair's_order": {"agree": 3, "disagree": 0}}, "PBEsol against r²SCAN": {"on_each_member's_sign": {"agree": 3, "disagree": 0}, "on_each_pair's_order": {"agree": 3, "disagree": 0}, "mean_difference": -0.0433, "mean_absolute_difference_as_percent_of_the_mean_size": 3.7, "mean_absolute_difference_in_changes_between_members_as_percent_of_their_mean_size": 3.9}, "RPBE against r²SCAN": {"on_each_member's_sign": {"agree": 3, "disagree": 0}, "on_each_pair's_order": {"agree": 3, "disagree": 0}, "mean_difference": 0.0633, "mean_absolute_difference_as_percent_of_the_mean_size": 6.1, "mean_absolute_difference_in_changes_between_members_as_percent_of_their_mean_size": 12.5}}}, {"quantity": "migration barrier in the easiest direction less the perfect crystal's, in eV", "methods_and_checks": ["r²SCAN forms and saddles in the DFT code, from a learned potential's search, with the other methods as single points on those structures, scaled to their own lattices. They're at 0 K, with one defect in a small periodic cell. Each migration barrier counts from the lowest state in its own cell, so a boundary that binds the mover can have a higher one than the crystal and still carry more. A migration barrier leaves out the cost of forming the defect. Antisites weren't sought beside a guest, while one of the host's own defects stands for any small group that was found with that atom less or more. Too few measurements could be compared to pass or fail our migration barriers in conducting compounds. The mean error of r²SCAN was 1.56 eV for 3 loosely measured activation energies of guests in films of TiN (205% of their size, with all of ours too high). Such measurements disagree widely, and a film may have open gaps between its grains."], "members": [{"member": "Σ3 (112)[1-10] symmetric tilt boundary", "note": "For Mg in place of Ni, with one Ni vacancy, at the boundary: in this narrow cell it can travel through its periodic image, by a closed row of displaced atoms or by leaving a part of itself behind, which is no lone defect's route. Such forms, and the hops whose proposed paths do so, were set aside. ", "r²SCAN": 0.01, "PBEsol": 0.05, "RPBE": 0.02}, {"member": "Σ3 (111)[1-10] symmetric tilt boundary", "note": "For Mg in place of Ni, with one Ni vacancy, at the boundary: its route along [1-10] passes a form with an atom on another element's site, and such routes weren't sought systematically. At the boundary a lone Ni vacancy's lowest route passes through antisites in r²SCAN. Those weren't sought systematically beside the guest, so the guest's barrier may be too high, and its values don't compare with that vacancy's.", "r²SCAN": -0.25, "PBEsol": -0.11, "RPBE": -0.1}, {"member": "Σ5 (310)[001] symmetric tilt boundary", "note": "At the boundary a lone Ni vacancy's lowest route passes through antisites in r²SCAN. Those weren't sought systematically beside the guest, so the guest's barrier may be too high, and its values don't compare with that vacancy's.", "r²SCAN": -0.62, "PBEsol": -0.52, "RPBE": -0.48}], "agreement": {"margin": 0.05, "all methods": {"on_each_member's_sign": {"agree": 2, "disagree": 0, "too_close_to_tell": 1}, "on_each_pair's_order": {"agree": 3, "disagree": 0}}, "PBEsol against r²SCAN": {"on_each_member's_sign": {"agree": 2, "disagree": 0, "too_close_to_tell": 1}, "on_each_pair's_order": {"agree": 3, "disagree": 0}, "mean_difference": 0.0933, "mean_absolute_difference_as_percent_of_the_mean_size": 31.8, "mean_absolute_difference_in_changes_between_members_as_percent_of_their_mean_size": 15.9}, "RPBE against r²SCAN": {"on_each_member's_sign": {"agree": 2, "disagree": 0, "too_close_to_tell": 1}, "on_each_pair's_order": {"agree": 3, "disagree": 0}, "mean_difference": 0.1, "mean_absolute_difference_as_percent_of_the_mean_size": 34.1, "mean_absolute_difference_in_changes_between_members_as_percent_of_their_mean_size": 22.2}}}, {"quantity": "activation energy of that mover's dilute flux in the easiest direction less the perfect crystal's, in eV (with the segregation energy counted)", "methods_and_checks": ["r²SCAN forms and saddles in the DFT code, from a learned potential's search, with the other methods as single points on those structures, scaled to their own lattices. They're at 0 K, with one defect in a small periodic cell. Each migration barrier counts from the lowest state in its own cell, so a boundary that binds the mover can have a higher one than the crystal and still carry more. A migration barrier leaves out the cost of forming the defect. Antisites weren't sought beside a guest, while one of the host's own defects stands for any small group that was found with that atom less or more. Too few measurements could be compared to pass or fail our migration barriers in conducting compounds. The mean error of r²SCAN was 1.56 eV for 3 loosely measured activation energies of guests in films of TiN (205% of their size, with all of ours too high). Such measurements disagree widely, and a film may have open gaps between its grains. "], "members": [{"member": "Σ3 (112)[1-10] symmetric tilt boundary", "note": "For Mg in place of Ni, with one Ni vacancy, at the boundary: in this narrow cell it can travel through its periodic image, by a closed row of displaced atoms or by leaving a part of itself behind, which is no lone defect's route. Such forms, and the hops whose proposed paths do so, were set aside. ", "r²SCAN": -0.59, "PBEsol": -0.58, "RPBE": -0.56}, {"member": "Σ3 (111)[1-10] symmetric tilt boundary", "note": "For Mg in place of Ni, with one Ni vacancy, at the boundary: its route along [1-10] passes a form with an atom on another element's site, and such routes weren't sought systematically. At the boundary a lone Ni vacancy's lowest route passes through antisites in r²SCAN. Those weren't sought systematically beside the guest, so the guest's barrier may be too high, and its values don't compare with that vacancy's.", "r²SCAN": -1.0, "PBEsol": -0.93, "RPBE": -0.86}, {"member": "Σ5 (310)[001] symmetric tilt boundary", "note": "At the boundary a lone Ni vacancy's lowest route passes through antisites in r²SCAN. Those weren't sought systematically beside the guest, so the guest's barrier may be too high, and its values don't compare with that vacancy's.", "r²SCAN": -2.74, "PBEsol": -2.66, "RPBE": -2.43}], "agreement": {"margin": 0.05, "all methods": {"on_each_member's_sign": {"agree": 3, "disagree": 0}, "on_each_pair's_order": {"agree": 3, "disagree": 0}}, "PBEsol against r²SCAN": {"on_each_member's_sign": {"agree": 3, "disagree": 0}, "on_each_pair's_order": {"agree": 3, "disagree": 0}, "mean_difference": 0.0533, "mean_absolute_difference_as_percent_of_the_mean_size": 3.7, "mean_absolute_difference_in_changes_between_members_as_percent_of_their_mean_size": 3.3}, "RPBE against r²SCAN": {"on_each_member's_sign": {"agree": 3, "disagree": 0}, "on_each_pair's_order": {"agree": 3, "disagree": 0}, "mean_difference": 0.16, "mean_absolute_difference_as_percent_of_the_mean_size": 11.1, "mean_absolute_difference_in_changes_between_members_as_percent_of_their_mean_size": 13.0}}}]}